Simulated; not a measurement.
{"series": "Adsorption of AlMe3 on β-Ga₂O₃(010)", "what_changes": "how the surface is ended", "about": "These values are gathered from the members' own records, and the series may have further members that aren't given here. A pair of members is compared in the methods that have both. The methods disagree on it if two put it in opposite orders, each by more than any stated margin, and it's otherwise too close to tell if one is within that margin. Signs are counted likewise. A percentage is null where the mean size is within the margin. Agreement between methods doesn't show that they're right.", "quantities": [{"quantity": "adsorption energy, in eV", "methods_and_checks": ["Plane-wave PAW DFT, with one adsorbate in a periodic slab's cell. A learned potential proposed the poses, r²SCAN+rVV10 relaxed the best, and the other functionals took its lowest structure, which they relaxed again on metals and left as it was elsewhere, so another form may be lower in them. Each value is for the lowest structure found in which the adsorbate stays whole, counted from the clean slab and the free adsorbate, and is negative for binding. A member that reacted in every start, or in effect in its lowest structure, is missing. Reactions weren't searched for and no barrier was calculated, so a member with no remark on a lower product may be only metastable too. Members can also differ in their cell, as each one's coverage shows, and unlike surfaces in their slab's thickness and in how fully they're ended."], "members": [{"member": "bare β-Ga₂O₃(010)", "note": "0.7 per nm²; Al bonded to the surface's O at 1.76 Å, with 1 Al–C bond much stretched; counted from a metastable form of the clean slab; counted from the monomer, though its vapour can be largely dimers; the search also met a lower product of a reaction, at -4.84 eV in r²SCAN+rVV10; its class is unchecked against measurements; its own record has a doubt", "r²SCAN+rVV10": -2.72, "rev-vdW-DF2": -2.31, "RPBE-D3": -2.09, "HSE06-D3": -2.7, "ωB97M-V": -2.73}, {"member": "fluorinated β-Ga₂O₃(010), with 2.9 terminal F and 8.7 bridging F per nm²", "note": "0.7 per nm²; Al bonded to the surface's F at 1.74 Å, with 1 Al–C bond much stretched; counted from a metastable form of the clean slab; counted from the monomer, though its vapour can be largely dimers; the search also met a lower product of a reaction, at -3.66 eV in r²SCAN+rVV10; its class is unchecked against measurements; its own record has a doubt", "rev-vdW-DF2": -1.87, "RPBE-D3": -1.66, "HSE06-D3": -2.04, "ωB97M-V": -2.11}, {"member": "hydroxylated β-Ga₂O₃(010), with 5.8 terminal OH and 5.8 bridging OH per nm²", "note": "0.7 per nm²; Al bonded to the surface's O at 1.91 Å; counted from a metastable form of the clean slab; counted from the monomer, though its vapour can be largely dimers; the search also met a lower product of a reaction, at -2.62 eV in r²SCAN+rVV10; its class is unchecked against measurements", "r²SCAN+rVV10": -1.57, "rev-vdW-DF2": -1.31, "RPBE-D3": -1.29, "HSE06-D3": -1.54, "ωB97M-V": -1.53}]}]}